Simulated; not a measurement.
{"reaction": "Sn(CH3)2Cl2 + Al(CH3)3 → Sn(CH3)3Cl + Al(CH3)2Cl", "what": "Exchange of ligands in the gas: Cl on Sn changes places with CH3 on the Al of Al(CH3)3.", "about": "One reaction of two uncharged molecules in the gas. The first is a precursor for atomic layer or chemical vapour deposition, a fragment of one or the product of its earlier exchanges, and the other a co-reactant, etchant, by-product or radical that it may meet. Such reactions run where doses overlap, and are only analogues of those on a surface. The reaction was listed by rule, so the same pair may react faster in another way, and its molecules may never have been made. Each is taken as a monomer, though some, such as BH3 and many of Al's, dimerise. Formulas show which atoms are joined, and no multiple bonds.", "method": {"program": "PySCF 2.15.1, in Gaussian basis sets with density fitting. Elements beyond Kr have scalar-relativistic core potentials, and lighter ones no relativity.", "search": "The learned potential OrbMol-v2 searched each molecule's shapes, conformers and spins. It sought the path from random guesses with the bonds half made, and by drawing the free molecules together, and followed each saddle down on both sides. Isomers of one complex are taken to interconvert freely.", "structures": "The lowest few forms of each molecule and the lowest path's saddles were relaxed in ωB97X-D3(BJ), in def2-TZVP with def2-SVP on C and H. So were that path's intermediates, and the reactants' complex and the deepest one where the potential binds them by over 34 kJ/mol, in one whole spin. That functional also gave the harmonic vibrations (by finite differences), the dipoles, the Mayer bond orders and the Hirshfeld charges, whose free atoms are spherical, spin-restricted Hartree–Fock ones.", "energies": "Single points on those structures in def2-TZVPD, with no counterpoise correction. ωB97M-V is the main method, and each molecule has the spin that is lowest in it. Open shells are unrestricted, and so is a singlet saddle, pair's complex or molecule with a partly filled d shell, where ωB97X-D3(BJ) finds that lower. Those states were tested for stability only in that functional, from which the others start. The d⁰ molecules of Cr, Ru and Os were tested too, unless a doubt says otherwise, but are taken as open shells only where all four functionals prefer that by 8 kJ/mol or more, since exact exchange favours it. Other singlet molecules are restricted and untested. r²SCAN has no exact exchange, and usually puts barriers too low. Spin–orbit coupling is left out, but for the levels of free O, OH and halogen atoms, which are from separate first-order PBE0 runs in our DFT code.", "CCSD(T)": "On restricted Hartree–Fock orbitals with a frozen core, in def2-TZVPP, plus MP2's change on going to def2-QZVPP. It isn't extrapolated to a complete basis. Transition metals' outer s and p shells, and the d shells of Ga to Br and In to I, are correlated in these valence bases with no counterpoise correction, which overbinds their saddles and complexes (by up to 26 kJ/mol, or 39%, in a few tests in MP2).", "thermal_terms": "Ideal gases at 1 bar, of rigid rotors with unscaled harmonic vibrations, each in one conformer. The entropy of modes under about 100 cm⁻¹ is damped by Grimme's formula. All the methods share these terms.", "rates": "Transition-state theory from the free reactants over each saddle, with Eckart's tunnelling. That is in series with their meeting, as hard spheres 5 Å across, and with the products' parting, by detailed balance with such a meeting (or for a single product, with its falling apart at kT/h). They're forward rates, in the limit of high pressure, with any complex in a steady state. An error of 10 kJ/mol changes one eightfold at 300 °C. The shared entropies' error can be tenfold too, and isn't in the spread."}, "known_errors": ["Against measurements on small molecules, ωB97M-V missed three of our five marks. Its reaction enthalpies are off by 7 kJ/mol on average (8%) in 27 cases with no transition metal, which passed, and by 20 (24%) in 14 with one, which missed. Its 16 rates of abstraction are off threefold on average, which passed. Its 12 other rates are off twentyfold, and their changes between like cases by 106%, which missed. The worst are its only two of transition metals: Ti(NMe2)4 with NH3 is ten million times too slow, for no known reason, and Fe(CO)4 with H2, which changes spin, 20,000 times too fast. Its 20 activation energies are off by 7 kJ/mol (42%), which missed. In that order CCSD(T), which lacks that Ti case, is off by 6%, 16%, elevenfold, eightfold and 21%. Four more cases have no calculated rate. Nearly all the rates are of silanes and germanes, and none is of Mo, W, Ru, Rh or Ir, nor of an exchange between centres, a silylation, an addition to an oxo or a transfer of O.", "In 47 random cases with a rate, most of them small, a separate search from other random starts gave one over ten times higher in 1 (2%), by 300,000 times, and over ten times lower in 2.", "DFT refines only the potential's lowest saddle for a stage, unless that fails. "], "molecules": {"Sn(CH3)2Cl2": {"spin": "singlet", "reacting_bonds": ["Sn–Cl 2.32 Å, order 0.96"], "charges_e": ["Sn +0.55"], "dipole_D": 3.88, "symmetry_number": 2}, "Al(CH3)3": {"spin": "singlet", "reacting_bonds": ["Al–C 1.96 Å, order 1.05"], "dipole_D": 0.01, "symmetry_number": 6}, "Sn(CH3)3Cl": {"spin": "singlet", "reacting_bonds": ["Sn–C 2.12 Å, order 1.05"], "charges_e": ["Sn +0.54"], "dipole_D": 3.43, "symmetry_number": 3}, "Al(CH3)2Cl": {"spin": "singlet", "reacting_bonds": ["Al–Cl 2.11 Å, order 1.14"], "charges_e": ["Al +0.58"], "dipole_D": 2.18, "symmetry_number": 2}}, "reaction_enthalpy_at_298_K_kJ_mol": {"ωB97M-V": -62.0, "PW6B95-D3(BJ)": -59.7, "PBE0-D3(BJ)": -60.3, "r²SCAN-D4": -59.8, "CCSD(T)": -66.5, "range": "6.8 kJ/mol, 11% of their mean size", "signs": "agree"}, "of_which_zero_point_kJ_mol": 3.3, "reaction_entropy_at_298_K_J_mol_K": 2.2, "ωB97M-V_reaction_free_energy_at_1_bar_kJ_mol": {"100 °C": -62.9, "200 °C": -63.3, "300 °C": -63.7, "400 °C": -64.1}, "paths": [{"whole_spin": "singlet", "tries": 128, "path": "The lowest found. A lower one may exist.", "stages": [{"saddle_between": "the reactants' complex and the products' complex, by descents on the potential, whose saddle is like this one", "imaginary_mode_cm-1": "110i", "enthalpy_over_the_free_reactants_at_298_K_kJ_mol": {"ωB97M-V": 3.8, "PW6B95-D3(BJ)": -3.6, "PBE0-D3(BJ)": 1.2, "r²SCAN-D4": -0.7, "range": "7.4 kJ/mol, of values near zero", "signs": "differ"}, "of_which_zero_point_kJ_mol": 7.4, "entropy_at_298_K_J_mol_K": -193.4, "parting": ["Sn–Cl 2.49 Å, order 0.62", "Al–C 2.01 Å, order 0.85"], "forming": ["Sn–C 2.88 Å, order 0.25", "Al–Cl 2.37 Å, order 0.49"], "charge_on_the_first_reactants_atoms_e": 0.17, "structure_Å": "Sn 0.00 0.00 0.00; C -1.62 0.33 1.31; H -2.57 0.14 0.79; H -1.60 1.38 1.64; H -1.52 -0.32 2.19; C 0.18 -1.78 -1.11; H -0.71 -2.40 -0.94; H 0.26 -1.53 -2.17; H 1.08 -2.32 -0.78; Cl -1.01 1.51 -1.70; Cl 1.74 0.14 1.56; Al 1.15 2.48 -1.53; C 1.37 3.56 -3.14; H 0.62 4.37 -3.20; H 2.36 4.05 -3.16; H 1.29 2.96 -4.06; C 1.00 3.34 0.23; H 0.45 2.79 1.01; H 0.49 4.32 0.12; H 2.00 3.54 0.66; C 2.19 0.78 -1.70; H 2.01 0.39 -2.71; H 3.18 1.29 -1.73; H 2.39 -0.08 -1.04"}], "lowest_complexes_found": [{"what": "the products' complex", "enthalpy_over_the_free_reactants_at_298_K_kJ_mol": {"ωB97M-V": -130.3, "PW6B95-D3(BJ)": -130.1, "PBE0-D3(BJ)": -128.7, "r²SCAN-D4": -127.0, "range": "3.3 kJ/mol, 3% of their mean size", "signs": "agree"}, "entropy_at_298_K_J_mol_K": -169.2, "parting": ["Sn–Cl 3.42 Å, order 0.09", "Al–C 5.48 Å, order 0.00"], "forming": ["Sn–C 2.12 Å, order 1.07", "Al–Cl 2.17 Å, order 0.92"], "other_bonds_between_the_two": ["Cl–Al 2.41 Å, order 0.46"], "charge_on_the_first_reactants_atoms_e": 0.1}, {"what": "the reactants' complex", "enthalpy_over_the_free_reactants_at_298_K_kJ_mol": {"ωB97M-V": -44.8, "PW6B95-D3(BJ)": -47.3, "PBE0-D3(BJ)": -44.8, "r²SCAN-D4": -44.4, "range": "2.9 kJ/mol, 6% of their mean size", "signs": "agree"}, "entropy_at_298_K_J_mol_K": -170.9, "parting": ["Sn–Cl 2.38 Å, order 0.76", "Al–C 1.98 Å, order 0.97"], "forming": ["Sn–C 3.36 Å, order 0.06", "Al–Cl 2.49 Å, order 0.36"], "charge_on_the_first_reactants_atoms_e": 0.23}]}], "rates": {"°C": [100, 200, 300, 400], "log10_rate_constant_cm3_per_molecule_and_s": {"ωB97M-V": [-17.0, -16.6, -16.4, -16.1], "PW6B95-D3(BJ)": [-16.0, -15.8, -15.7, -15.5], "PBE0-D3(BJ)": [-16.6, -16.3, -16.1, -15.9], "r²SCAN-D4": [-16.4, -16.1, -15.9, -15.8], "range": [1.0, 0.8, 0.7, 0.6]}, "ωB97M-V_log10_chance_per_collision": [-7.5, -7.2, -6.9, -6.7], "ωB97M-V_limited_at_300_°C_by": "a saddle", "ωB97M-V_tunnelling_factor_at_the_highest_saddle": [1.0, 1.0, 1.0, 1.0]}, "doubts": ["Some of these results are doubtful; see the notes after them."], "notes_on_the_results": {"doubts": ["Its highest saddle lies below the free reactants in electronic energy, where transition-state theory overstates the rate. No barrier was sought on the way into the complex before it."]}, "run_times": ["search over shapes, conformers and spins, with the learned potential OrbMol-v2, 4 runs (10 to 14 atoms): 21 to 28 s each on 4 vCPUs (AMD EPYC, Intel Xeon).", "ωB97X-D3(BJ) relaxations and vibrations, and single points in four functionals, in PySCF, 2 runs (11 to 14 atoms): 223 to 304 s each on 8 vCPUs (AMD EPYC, Intel Xeon).", "ωB97X-D3(BJ) relaxations and vibrations, and single points in four functionals, in PySCF, 2 runs (10 to 13 atoms): 141 to 320 s each on 4 vCPUs (AMD EPYC).", "search for a reaction's path, with the learned potential OrbMol-v2, 2 runs (24 atoms): 745 to 815 s each on 16 vCPUs (AMD EPYC).", "ωB97X-D3(BJ) saddle search and vibrations, and single points in four functionals, in PySCF (24 atoms): 1,623 s on 16 vCPUs (AMD EPYC).", "ωB97X-D3(BJ) relaxation of a complex, its vibrations, and single points in four functionals, in PySCF, 2 runs (24 atoms): 2,079 to 2,396 s each on 16 vCPUs (AMD EPYC).", "CCSD(T) in a triple-zeta basis, and MP2 in that and a quadruple-zeta one, in PySCF, 2 runs (11 to 14 atoms): 657 to 946 s each on 16 vCPUs (AMD EPYC).", "CCSD(T) in a triple-zeta basis, and MP2 in that and a quadruple-zeta one, in PySCF, 2 runs (10 to 13 atoms): 167 to 398 s each on 8 vCPUs (AMD EPYC)."]}